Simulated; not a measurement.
{"film": "amorphous InGaZnO₄ of low density (4.75 g/cm³)", "defect": "an oxygen vacancy", "series": "Oxygen vacancies in amorphous InGaZnO₄ of low density (4.75 g/cm³), from site to site", "method": "Plane-wave PAW DFT in our DFT code, at the one k-point (¼, ¼, ¼) and at the film's own fixed lattice. r²SCAN found the structures, with the middle of a smooth cutoff at 330 eV in the searches and then at 540 eV. HSE06, DD-PBE0 and HISS are single points at those structures, at 510 eV. DD-PBE0 has 1/ε∞ = 0.337 of exact exchange, by the film's calculated ε∞, and HISS is a double range-separated hybrid. An even number of electrons was relaxed without spin, and then tested for a lower magnetic state in r²SCAN, but in the hybrids only at saddles with a narrow gap. \"HSE06, relaxed\" is no single point, but has each structure converged again in HSE06. At each charge DFT relaxed starting structures about the site, and for a full shell that stayed there a learned potential proposed more. The lowest form at the site was taken, which needn't be the lowest in the cell. Where hops were searched, it then settled, step by step, into any lower minimum that it reaches with its electrons kept, either over less than 0.2 eV or, if that minimum is no hop away, by a way no higher than its lowest hop. Values are for the settled form unless they say otherwise. A vacancy lies at that O site of the perfect film which is left over when all O are matched to those by the least movement, so it can move while trapped electrons stay on some of the same metals. An ionised one often settles at another site, and its main level then includes that move. Annealing, which wasn't done, would let an ionised one find lower sites and the glass close up further about it, and so raise its levels. A hop moves an O or H by over 1.5 Å to another site, or changes what an H is bonded to. It keeps any trapped electrons at every minimum and saddle on its way, and in r²SCAN has a barrier back of at least 0.15 eV. Its barrier is r²SCAN's highest saddle over the start, with no zero-point energy or correction for images. Where it has several, those within 0.1 eV of that one were tested too, and some lower ones, as where its prefactor is large. Its rate adds the waiting time over any of them that lengthens the wait by a quarter or more in some method. An untested one may still be the slowest. A rate is along that one way, and counts no time in any minimum but the start. A hop's end may fall further. A single hop may be undone, so these aren't the activation energies of diffusion. Climbing-image nudged elastic bands (NEBs) ran towards the likeliest neighbouring minima. A saddle was sought at each hump, and any that converged was relaxed down both sides, until saddles, or NEBs with no hump, joined the two ends, or a few rounds had run. The lowest hops found are given, with each sort of end in turn. Rates are from harmonic transition-state theory with quantum modes and no thermal expansion, times Skodje and Truhlar's tunnelling factor for a parabolic barrier. A prefactor is one saddle's rate divided by exp(−barrier/kT), so it includes the zero-point energy, which the barrier leaves out. Every method's rate has r²SCAN's prefactor, in which any other mode within 15 cm⁻¹ of zero counts as 15. The modes are the whole cell's, at the lower cutoff. Structures and charges are r²SCAN's. In, Ga and Zn count as bonded to O within 2.65, 2.35 and 2.5 Å, and to H within 2.45, 2.2 and 2.25. A bond to O is broken or made if it passes that by 0.15 Å on both sides. Coordinates are in Å from the O, the vacant site, the H or the middle of two H.", "film's_making": "The film is modelled by 8 cubic, periodic and stoichiometric cells of 168 atoms, with no surface and no hydrogen of their own. A learned potential cooled each from a melt, at 10 K/ps from 1,900 to 700 K, in a swollen box that it then released, which left it less dense, with wider voids. r²SCAN relaxed the cells to zero pressure, though a cube keeps a shear stress of about 1 GPa, and aged them: it put a vacancy (neutral, and +2) or a proton at each O, or a hydride beside each metal atom, relaxed, undid that and relaxed again, and kept any form that was over 0.04 eV lower with no O–O or metal–metal bond. A wider search can still find lower ones. A sputtered or ALD film isn't made so, and its structure may differ.", "known_errors": "At 34 sites r²SCAN's search was repeated with twice the effort and another seed. Of their 50 lowest barriers, 37 stayed within 0.05 eV. The rest moved by a median of 24%, and three several-fold, mostly as the defect began in another form. At the full cutoff and with opposite finite differences, 12 hops' r²SCAN prefactors moved by 0.08 of a decade (root mean square; 20%), but the harmonic approximation itself wasn't tested. Converged again in cells eight times as large, in r²SCAN at the lower cutoff, 61 barriers moved by 0.10 eV (root mean square; 12% of their mean), and most where the defect rearranges the film widely. Nine more had saddles whose filled level lay over r²SCAN's conduction edge or within 0.3 eV of it, and at least four of those ionised. Even with their electrons kept at the defect, the nine fell by 25% on average (17% in HSE06 at those structures), and two by over 75%. At the same structures, 31 r²SCAN barriers differed in VASP by 0.05 eV (root mean square; 6%). Against the RPA at the same structures, 36 barriers of defects with H were on average 12% lower in r²SCAN, and 7 to 8% in HSE06 and DD-PBE0, while HISS's scattered by 12%. For 24 of bare vacancies, the root mean square difference was 5% in HSE06 and DD-PBE0, 10% in r²SCAN and 14% in HISS. ", "lab_check": "We found no measured barrier or rate that is known to be this defect's, so these values are unchecked. Models of films' anneals and transistors' drift that were built on like calculations have missed their tests against measurements.", "cell": {"atoms": "In24 Ga24 Zn24 O96", "side_Å": 13.98, "film's_density_g/cm³": 4.75}, "site": "cell 8, site 99 (In2GaZn), an O that was chosen at random, apart from its cell's others, but its defect then led to a lower form of the cell, in which it needn't be a typical one", "charges": [{"charge": "+2", "start": {"vacant_O_site_in_the_perfect_film": {"its_metals_(and_how_many_O_each_has)": "Ga at 1.88 Å (4 O), In at 2.13 Å (6 O), In at 2.24 Å (6 O), Zn at 2.25 Å (5 O)", "Bader_charge_e": -1.31, "electron's_potential_energy_over_the_mean_at_O_eV": 0.08}}, "search": "12 relaxations at neighbouring places, 31 NEBs and 40 saddles", "hops": [{"hop": "the vacancy moves", "saddles_on_the_way": 2, "at_the_highest": "a rearrangement on the way", "film's_change": {"furthest_move": "O by 2.14 Å", "move_over_0.5_Å": "6 O, 2 Ga, 4 Zn and 1 In", "bonds_broken": "1 In–O, 1 Ga–O and 2 Zn–O", "bonds_made": "3 In–O and 4 Zn–O"}, "saddle": {"its_unstable_mode_moves_most": "O", "moving_O's_metals": "Ga at 1.87 Å (4 O), In at 2.25 Å (6 O), In at 2.36 Å (6 O)", "atoms_within_3.5_Å_of_the_moving_O_xyz": "O 0.00 0.00 0.00; Ga -1.59 0.81 0.54; In 1.65 -0.68 -1.37; In 1.14 1.96 0.67; Ga -1.00 -2.23 -0.92; O -0.39 -1.39 -2.42; O -2.69 0.53 -0.90; O -1.07 2.55 0.90; O 2.20 -1.94 0.22; O 2.86 0.76 -0.27; Zn -0.74 0.38 -2.94; O -2.28 0.18 2.13; O 0.60 3.04 -1.11; O 0.19 -1.37 3.02; O 1.26 0.63 -3.05; O 0.90 1.81 2.72", "imaginary_wavenumber_cm⁻¹": 127}, "end": {"metals_about_the_emptied_site": "InGaZn"}, "end_over_the_start_eV": {"r²SCAN": 0.39, "HSE06": 0.45, "DD-PBE0": 0.57, "HISS": 0.68, "HSE06, relaxed": 0.42}, "barrier_eV": {"r²SCAN": 0.76, "HSE06": 0.87, "DD-PBE0": 1.01, "HISS": 1.12, "HSE06, relaxed": 0.88}, "barrier's_range_across_methods": {"eV": 0.36, "percent_of_their_mean": 38}, "zero-point_change_eV": -0.09, "rates": {"100 °C": {"prefactor_THz": 21.0, "log10_of_the_rate_per_second": {"r²SCAN": 3.0, "HSE06": 1.6, "DD-PBE0": -0.2, "HISS": -1.8, "HSE06, relaxed": 1.5}, "range_in_decades": 4.8}, "250 °C": {"prefactor_THz": 15.0, "log10_of_the_rate_per_second": {"r²SCAN": 5.8, "HSE06": 4.8, "DD-PBE0": 3.5, "HISS": 2.4, "HSE06, relaxed": 4.7}, "range_in_decades": 3.4}, "400 °C": {"prefactor_THz": 12.0, "log10_of_the_rate_per_second": {"r²SCAN": 7.4, "HSE06": 6.6, "DD-PBE0": 5.6, "HISS": 4.7, "HSE06, relaxed": 6.5}, "range_in_decades": 2.7}}}, {"hop": "the vacancy moves", "saddles_on_the_way": 2, "at_the_highest": "a rearrangement on the way", "film's_change": {"furthest_move": "O by 1.90 Å", "move_over_0.5_Å": "10 O, 3 Zn, 1 In and 3 Ga", "bonds_broken": "2 In–O, 1 Ga–O and 1 Zn–O", "bonds_made": "3 In–O and 2 Zn–O"}, "saddle": {"its_unstable_mode_moves_most": "O", "moving_O's_metals": "Ga at 1.79 Å (4 O), Zn at 1.87 Å (4 O), In at 2.63 Å (6 O)", "atoms_within_3.5_Å_of_the_moving_O_xyz": "O 0.00 0.00 0.00; Ga -0.49 -0.58 -1.61; Zn -0.94 0.02 1.62; O 0.81 0.57 2.43; In 1.94 -1.78 -0.06; Ga -1.23 2.54 -0.13; O 2.81 0.00 -0.67; O 0.45 0.52 -2.85; O 0.68 -2.02 -2.02; O -2.26 -0.90 -1.67; O -1.82 1.94 1.44; O -1.99 2.17 -1.70", "imaginary_wavenumber_cm⁻¹": 191}, "end": {"metals_about_the_emptied_site": "In2Zn2"}, "end_over_the_start_eV": {"r²SCAN": 0.82, "HSE06": 0.85, "DD-PBE0": 0.97, "HISS": 1.06}, "barrier_eV": {"r²SCAN": 1.01, "HSE06": 1.06, "DD-PBE0": 1.09, "HISS": 1.12, "HSE06, relaxed": 1.06}, "barrier's_range_across_methods": {"eV": 0.11, "percent_of_their_mean": 10}, "zero-point_change_eV": -0.03, "other_saddles_that_slow_it": [{"over_r²SCAN's_highest_eV": {"r²SCAN": -0.05, "HSE06": -0.07, "DD-PBE0": 0.0, "HISS": 0.05}, "imaginary_wavenumber_cm⁻¹": 91, "zero-point_change_eV": -0.06, "prefactor_THz": {"100 °C": 14.0, "250 °C": 11.0, "400 °C": 9.7}}], "rates": {"100 °C": {"prefactor_THz": 11.0, "log10_of_the_rate_per_second": {"r²SCAN": -0.6, "HSE06": -1.3, "DD-PBE0": -2.0, "HISS": -2.7, "HSE06, relaxed": -1.3}, "range_in_decades": 2.1}, "250 °C": {"prefactor_THz": 11.0, "log10_of_the_rate_per_second": {"r²SCAN": 3.2, "HSE06": 2.8, "DD-PBE0": 2.2, "HISS": 1.7, "HSE06, relaxed": 2.7}, "range_in_decades": 1.6}, "400 °C": {"prefactor_THz": 11.0, "log10_of_the_rate_per_second": {"r²SCAN": 5.3, "HSE06": 5.0, "DD-PBE0": 4.5, "HISS": 4.1, "HSE06, relaxed": 5.0}, "range_in_decades": 1.2}}, "notes": ["At the end, relaxing in HSE06 led to another structure, with a move of 1.3 Å, so that has no value.", "Its rates count the other saddle given too, while the barrier and the prefactor beside them are those of r²SCAN's highest alone. A height over it is from single points at both saddles, as the search left them, with spin tested only at a narrow gap. Relaxed HSE06 takes HSE06's."]}, {"hop": "the vacancy moves", "saddles_on_the_way": 2, "film's_change": {"furthest_move": "O by 2.03 Å", "move_over_0.5_Å": "8 O, 2 Ga, 3 In and 2 Zn", "bonds_broken": "1 In–O, 2 Ga–O and 1 Zn–O", "bonds_made": "3 In–O, 1 Ga–O and 1 Zn–O"}, "saddle": {"its_unstable_mode_moves_most": "O", "moving_O's_metals": "Ga at 1.76 Å (3 O), In at 2.07 Å (5 O)", "atoms_within_3.5_Å_of_the_moving_O_xyz": "O 0.00 0.00 0.00; Ga -1.35 -0.87 0.72; In 1.77 0.67 0.82; O 1.36 1.99 -0.99; Zn -0.35 -1.27 -2.29; Ga -0.32 2.53 -0.82; O -2.34 -1.20 -0.74; O 1.06 0.39 2.77; O -1.82 -1.46 2.32; O -2.04 2.28 -1.27; O 3.28 -0.65 -0.13; O 1.66 -0.91 -2.76; O 0.16 -2.96 -1.59; Zn 2.01 1.01 -2.60; O -1.26 0.05 -3.20", "imaginary_wavenumber_cm⁻¹": 117}, "end": {"metals_about_the_emptied_site": "InGa2"}, "end_over_the_start_eV": {"r²SCAN": 0.68, "HSE06": 0.88, "DD-PBE0": 0.95, "HISS": 1.0, "HSE06, relaxed": 0.89}, "barrier_eV": {"r²SCAN": 1.1, "HSE06": 1.2, "DD-PBE0": 1.25, "HISS": 1.28, "HSE06, relaxed": 1.2}, "barrier's_range_across_methods": {"eV": 0.18, "percent_of_their_mean": 15}, "zero-point_change_eV": -0.05, "other_saddles_that_slow_it": [{"over_r²SCAN's_highest_eV": {"r²SCAN": -0.1, "HSE06": -0.14, "DD-PBE0": -0.15, "HISS": -0.16}, "imaginary_wavenumber_cm⁻¹": 191, "zero-point_change_eV": -0.03, "prefactor_THz": {"100 °C": 11.0, "250 °C": 11.0, "400 °C": 11.0}}], "rates": {"100 °C": {"prefactor_THz": 32.0, "log10_of_the_rate_per_second": {"r²SCAN": -1.5, "HSE06": -2.7, "DD-PBE0": -3.3, "HISS": -3.8, "HSE06, relaxed": -2.7}, "range_in_decades": 2.3}, "250 °C": {"prefactor_THz": 29.0, "log10_of_the_rate_per_second": {"r²SCAN": 2.7, "HSE06": 1.8, "DD-PBE0": 1.4, "HISS": 1.1, "HSE06, relaxed": 1.8}, "range_in_decades": 1.6}, "400 °C": {"prefactor_THz": 27.0, "log10_of_the_rate_per_second": {"r²SCAN": 5.0, "HSE06": 4.4, "DD-PBE0": 4.0, "HISS": 3.8, "HSE06, relaxed": 4.4}, "range_in_decades": 1.2}}, "notes": ["Its rates count the other saddle given too, while the barrier and the prefactor beside them are those of r²SCAN's highest alone. A height over it is from single points at both saddles, as the search left them, with spin tested only at a narrow gap. Relaxed HSE06 takes HSE06's."]}]}, {"charge": "0", "start": {"vacant_O_site_in_the_perfect_film": {"its_metals_(and_how_many_O_each_has)": "Ga at 1.88 Å (4 O), In at 2.13 Å (6 O), In at 2.24 Å (6 O), Zn at 2.25 Å (5 O)", "Bader_charge_e": -1.31, "electron's_potential_energy_over_the_mean_at_O_eV": 0.08}, "trapped_electrons": {"of_the_highest_filled_level": "Zn with 3 O has 22% (and gains 0.45 e), In with 3 O has 22% (and gains 0.70 e)", "closest_of_those_metals": "Zn–In at 2.54 Å, against 3.45 in the perfect film"}}, "search": "13 relaxations at neighbouring places, 19 NEBs and 18 saddles", "ionising": "It can give electrons to the conduction band. In r²SCAN the lowest such way found has its top 1.06 eV over the start. That is only an upper bound, and has no rate, since the band lies well over its true edge at this k-point.", "hops": [{"hop": "the vacancy moves", "saddles_on_the_way": 1, "film's_change": {"furthest_move": "O by 1.76 Å", "move_over_0.5_Å": "2 O, 1 In and 2 Zn", "bonds_broken": "1 Ga–O and 1 Zn–O", "bonds_made": "2 In–O and 1 Zn–O"}, "saddle": {"its_unstable_mode_moves_most": "O", "moving_O's_metals": "Ga at 1.88 Å (4 O), In at 2.14 Å (4 O)", "atoms_within_3.5_Å_of_the_moving_O_xyz": "O 0.00 0.00 0.00; Ga -1.80 0.47 -0.19; In 0.80 1.97 0.21; Ga 0.31 -0.04 2.43; In 1.35 -1.19 -2.04; O -1.61 2.30 0.14; O -0.02 -1.84 2.31; O -2.68 -0.45 1.17; O 2.74 0.20 -1.21; O 1.95 -2.42 -0.48; O -2.68 0.00 -1.79; O 0.25 2.67 -1.80; Zn -1.76 -2.32 1.47; O -0.62 -2.03 -2.60", "imaginary_wavenumber_cm⁻¹": 176}, "end": {"trapped_electrons": {"of_the_highest_filled_level": "Ga with 3 O has 16% (and gains 0.71 e), In with 5 O has 10% (and gains 0.42 e), Zn with 3 O has 5% (and gains 0.14 e)", "closest_of_those_metals": "Ga–Zn at 2.98 Å, against 3.05 in the perfect film"}, "metals_about_the_emptied_site": "InGaZn"}, "end_over_the_start_eV": {"r²SCAN": 0.12, "HSE06": 0.26, "DD-PBE0": 0.28, "HISS": 0.32, "HSE06, relaxed": 0.26}, "barrier_eV": {"r²SCAN": 0.73, "HSE06": 0.9, "DD-PBE0": 1.03, "HISS": 1.16, "HSE06, relaxed": 0.89}, "barrier's_range_across_methods": {"eV": 0.43, "percent_of_their_mean": 46}, "zero-point_change_eV": -0.06, "rates": {"100 °C": {"prefactor_THz": 20.0, "log10_of_the_rate_per_second": {"r²SCAN": 3.5, "HSE06": 1.1, "DD-PBE0": -0.6, "HISS": -2.3, "HSE06, relaxed": 1.3}, "range_in_decades": 5.8}, "250 °C": {"prefactor_THz": 15.0, "log10_of_the_rate_per_second": {"r²SCAN": 6.2, "HSE06": 4.5, "DD-PBE0": 3.3, "HISS": 2.1, "HSE06, relaxed": 4.6}, "range_in_decades": 4.1}, "400 °C": {"prefactor_THz": 14.0, "log10_of_the_rate_per_second": {"r²SCAN": 7.7, "HSE06": 6.4, "DD-PBE0": 5.4, "HISS": 4.5, "HSE06, relaxed": 6.5}, "range_in_decades": 3.2}}}]}], "note_on_the_runs": "A run of rough relaxations has up to four, with the time of all and the steps of the longest.", "run_times": ["rough r²SCAN relaxations of a search, in our DFT code, 7 runs (167 atoms): 139 to 520 s each on 8 vCPUs (AMD EPYC).", "rough r²SCAN bands, with their saddles and descents, in our DFT code, 50 runs (167 atoms): 181 to 2,041 s each on 8 vCPUs (AMD EPYC, Intel Xeon).", "r²SCAN saddle search and single point, in our DFT code, 5 runs (167 atoms): 273 to 928 s each on 8 vCPUs (AMD EPYC).", "single points in HSE06, DD-PBE0, HISS, with the search for lower states, in our DFT code, 8 runs (167 atoms): 41 to 62 s each on one H200.", "HSE06 saddle search and single point, in our DFT code, 4 runs (167 atoms): 35 to 50 s each on one H200.", "r²SCAN relaxation and single point, in our DFT code, 4 runs (167 atoms): 228 to 323 s each on 8 vCPUs (AMD EPYC).", "HSE06 relaxation and single point, in our DFT code, 4 runs (167 atoms): 24 to 35 s each on one H200.", "the whole cell's rough r²SCAN force constants, by finite differences, in our DFT code, 6 runs (167 atoms): 191 to 231 s each on one H200.", "the whole cell's rough r²SCAN force constants, by finite differences, in our DFT code (167 atoms): 259 s on one H100.", "single points in r²SCAN, HSE06, DD-PBE0, HISS, with the search for lower states, in our DFT code, 3 runs (167 atoms): 43 to 52 s each on one H100."]}